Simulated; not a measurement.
{"solid": "MoP", "about": "A crystal that was tested as a rival to conductors in their atomic layer deposition. It may be unstable, or no solid at these temperatures. It was relaxed from a database's structure, with no shaking. No other forms were searched, so this needn't be the lowest or the usual one.", "method": "Plane-wave PAW DFT, with no Hubbard U or spin–orbit coupling. rev-vdW-DF2 made the structures, and the other functionals are single points on those. Each energy had a search for lower electronic states, and is extrapolated to no smearing. optB88-vdW is close kin to rev-vdW-DF2, so their agreement shows little, and RPBE has no dispersion, which leaves layered and molecular crystals strained or unbound. Every functional's thermal terms come from rev-vdW-DF2's harmonic phonons (by phonopy), at a fixed volume, with no electronic, magnetic or configurational entropy. Melting, sublimation and other changes of phase are ignored.", "lab_check": "This sort of solid hasn't been checked against measurements here.", "formation_in_eV_an_atom": {"from": "solid Mo and black phosphorus", "static_energy": {"rev-vdW-DF2": -0.682, "r²SCAN+rVV10": -0.728, "optB88-vdW": -0.637, "RPBE": -0.658}, "agreement_on_that": "The methods agree on the sign, and range over 0.09 eV an atom, or 13% of their mean.", "enthalpy_at_298_K": {"rev-vdW-DF2": -0.678, "r²SCAN+rVV10": -0.724, "optB88-vdW": -0.634, "RPBE": -0.655}, "free_energy_at_200_°C": {"rev-vdW-DF2": -0.654, "r²SCAN+rVV10": -0.7, "optB88-vdW": -0.61, "RPBE": -0.631}, "free_energy_at_300_°C": {"rev-vdW-DF2": -0.649, "r²SCAN+rVV10": -0.695, "optB88-vdW": -0.604, "RPBE": -0.625}, "free_energy_at_400_°C": {"rev-vdW-DF2": -0.643, "r²SCAN+rVV10": -0.689, "optB88-vdW": -0.599, "RPBE": -0.62}}, "in_rev-vdW-DF2": {"space_group": "P-6m2 (187)", "volume_in_Å³_an_atom": 14.46, "shortest_distances_in_Å": {"Mo–Mo": 3.196, "Mo–P": 2.457, "P–P": 3.196}, "structure": {"cell": {"a_Å": 3.233, "b_Å": 3.233, "c_Å": 3.196, "alpha": 90.0, "beta": 90.0, "gamma": 120.0}, "fractional_positions": "Mo 0.0000 0.0000 0.0000; P 0.6667 0.3333 0.5000"}, "phonons": {"atoms_in_the_supercell": 32, "highest_in_cm⁻¹_with_no_LO–TO_splitting": 427, "zero_point_energy_in_eV_an_atom": 0.053, "entropy_at_298_K_in_J/K_a_mole_of_formula_units": 42.5}}, "run_times": ["rev-vdW-DF2 relaxation of a crystal (2 atoms): 6 s on 16 vCPUs (AMD EPYC).", "rev-vdW-DF2 single point, with a search for lower electronic states (2 atoms): 7 s on 16 vCPUs (AMD EPYC).", "r²SCAN+rVV10 single point, with a search for lower electronic states (2 atoms): 10 s on 16 vCPUs (AMD EPYC).", "optB88-vdW single point, with a search for lower electronic states (2 atoms): 7 s on 16 vCPUs (AMD EPYC).", "RPBE single point, with a search for lower electronic states (2 atoms): 6 s on 16 vCPUs (AMD EPYC).", "rev-vdW-DF2 forces for phonopy's finite displacements, in the DFT code (32 atoms): 32 s on 16 vCPUs (AMD EPYC)."]}